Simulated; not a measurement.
{"property": "local vibrational modes of a defect", "host": "crystalline InGaZnO₄, with Ga and Zn ordered in rows", "formula": "InGaZnO4", "defect": "an interstitial N", "symbol": "N_i", "charge": "+2", "space_group_of_the_host": "P2/m", "series": ["Local modes of an interstitial atom in crystalline InGaZnO₄, with Ga and Zn ordered in rows", "Local modes of N_i in crystalline InGaZnO₄, with Ga and Zn ordered in rows, by charge", "Local modes of N_i(+2) across hosts"], "method": "Every value is calculated by DFT, and not measured, in the plane-wave PAW program VASP 6.6.1, and is in the meta-GGA r²SCAN unless it's under another method's name. The cell has 84 sites, on the lattice of r²SCAN in our DFT code, with one mean-value k-point, a cutoff of 500 eV and the PAW files Ga_d_GW, In_d, N_GW_new, O_GW_new and Zn_GW. Its charge has a uniform background, and its forces no correction for that. Each run began with a rough one in PBEsol, from neutral atoms, whose mismatch in charge can set off a BRMIX warning there. The form and spin that it starts from were the lowest at this charge in HSE06, in a search of many sites, shapes and spins in our DFT code, in which this charge is stable for some Fermi levels. That leaves out states whose carrier spreads into the host's bands. Such a search misses a lower form in about 4% of cases. r²SCAN relaxed that start, and moved the light atom (N#1) by ±0.02 Å along three axes. The other force constants began as the perfect supercell's in r²SCAN, with guessed springs for new bonds. Those that a local mode needs were then calculated, by further moves along it, until at least 95% of it lay along calculated moves. That analysis is by our own code. To compare methods, the screened hybrid HSE06 and the GGAs PBEsol and RPBE were each set to relax the defect in that cell, and to move it there along the highest of those modes, up to three (only the highest of a degenerate set), allowing for a small change in their shape. All keep that one lattice. Each method's own would change its values. There is no dispersion term, spin–orbit coupling, temperature or zero-point expansion of the lattice.", "lab_check": "For modes of heavier atoms, r²SCAN passed a check against 45 measured lines in semiconductors, with none in an oxide. It found no mode for one. Its harmonic values of the rest were 2.0% off on average and 9% at worst, and its changes between defects in one host were 8% off, with the right sign in 269 of the 270 that were over 3%. HSE06 was about 2% off, and PBEsol and RPBE 3 to 4% too low. Over both H and heavier atoms, 45 isotope shifts were 4.6% off. Most of the measured lines were read in abstracts, reviews and tables, and no mode in a gap of the host's bands was among them.", "known_error": "In 95 defects in oxides, nitrides and other crystals with wide gaps, a cell of about twice this size changed local modes by 0.5% on average and 2.6% at most, but for one that relaxed otherwise. A 2×2×2 k-mesh changed those of about 120 defects by 0.2% on average and 3% at most. Harder PAW files at 950 eV changed 115 defects' modes by 0.5% on average and 7% at most. Moving every atom changed three defects' by at most 0.2%. A mode near a band's edge can count as local in one cell and not in another, and one can be missed if it's weakly localised, above all in a gap, or if it lies mostly on a displaced neighbour. Under 1,000 cm⁻¹ HSE06's values, which come from its forces, are now and then rough. ", "definitions": "A local mode here lies outside the perfect crystal's phonon bands (over 1% above their top, or in a gap and 2.5% clear of them), and has at least 30% of its kinetic energy on the light atoms and their neighbours. The defect's other atoms may have modes of their own, which are given apart, and only where they were calculated and lie over 2% above the bands. The point group is that of the atoms within about 3 Å of the defect, to 0.05 Å. Modes that it makes degenerate are given as one, at their mean, since the cell's shape and its k-points can split them, and can lower the point group too. Wavenumbers are harmonic unless they're called anharmonic, and are for each element's commonest isotope. Whether a mode shows in infrared absorption or Raman scattering isn't calculated. A light atom's force constants and own wavenumbers are with every other atom held, along its three principal axes, and aren't lines of a spectrum. Its quartiles are those of the wavenumbers among which its kinetic energy along that axis is shared once all atoms move. Inside the host's bands these are rough, since they rest mostly on the perfect crystal's force constants, and are no sharp lines. A small v is a vacancy.", "notes": ["The partly guessed force constants suggest a further mode above the host's bands, on the defect's other atoms. It wasn't calculated, and may be false."], "structure_in_r²SCAN": {"shape": "One N lies between the sites, with 2 O at 1.34 to 1.37 Å and 1 In at 2.21 Å. Of the host's other atoms, these have drawn together: In–O from 3.38 to 2.43 Å.", "point_group": "C1", "atoms_Å": {"N#1": "0.000 0.000 0.000", "O#2": "-1.126 -0.727 0.023", "O#3": "0.404 0.168 -1.301", "In#4": "1.010 0.456 1.917"}, "largest_force_left_eV/Å": 0.005}, "electrons_in_r²SCAN": {"net_spin_μB": 1, "moments_in_the_atoms'_spheres_μB": {"N#1": 0.55, "O#2": 0.13, "O#3": 0.1}, "least_gap_within_one_spin_at_the_k_point_eV": 2.41, "energies_of_other_net_spins_above_it_unrelaxed_eV": {"3 μB": 2.83}}, "top_of_the_host's_phonon_bands_in_r²SCAN": "697 cm⁻¹, from the force constants of a perfect cell of 168 sites. Those lack the long-range field of the longest longitudinal optical waves, which may lie higher, or in a gap. Without that field a gap among the optical bands can also close, and a mode in it then isn't listed.", "local_modes": [{"r²SCAN_wavenumber_cm⁻¹": 1172, "degeneracy": 1, "lies": "68% above the host's phonon bands", "shares_of_its_kinetic_energy": {"N#1": 0.66, "O#2": 0.25, "O#3": 0.08}, "moves_for_a_longest_of_1": {"N#1": "0.63 0.43 0.65", "O#2": "-0.47 -0.31 -0.12", "O#3": "-0.04 -0.04 -0.33"}, "changes_of_bonds_with_those_moves": {"N#1–O#2": 1.31, "N#1–O#3": 0.67, "N#1–In#4": -0.95}, "isotopes_in_r²SCAN": [{"change": "¹⁵N in place of ¹⁴N at N#1", "wavenumber_cm⁻¹": 1146, "shift_cm⁻¹": -26.0}, {"change": "¹⁸O in place of ¹⁶O at O#2", "wavenumber_cm⁻¹": 1156, "shift_cm⁻¹": -15.7}], "by_method_cm⁻¹": {"r²SCAN": 1172, "HSE06": 1246, "PBEsol": 1154, "RPBE": 1142}, "methods'_range_as_%_of_their_mean": 8.8}, {"r²SCAN_wavenumber_cm⁻¹": 975, "degeneracy": 1, "lies": "40% above the host's phonon bands", "motion": "N#1 moves to and fro between O#2 and O#3, lengthening one distance as it shortens the other: an asymmetric stretch.", "shares_of_its_kinetic_energy": {"N#1": 0.64, "O#3": 0.21, "O#2": 0.14}, "moves_for_a_longest_of_1": {"N#1": "-0.52 -0.29 0.80", "O#2": "0.35 0.23 -0.11", "O#3": "0.11 0.04 -0.52"}, "changes_of_bonds_with_those_moves": {"N#1–O#2": -1.03, "N#1–O#3": 1.48, "N#1–In#4": -0.41}, "isotopes_in_r²SCAN": [{"change": "¹⁵N in place of ¹⁴N at N#1", "wavenumber_cm⁻¹": 954, "shift_cm⁻¹": -20.8}], "by_method_cm⁻¹": {"r²SCAN": 975, "HSE06": 1078, "PBEsol": 989, "RPBE": 946}, "methods'_range_as_%_of_their_mean": 13.3}, {"r²SCAN_wavenumber_cm⁻¹": 758, "degeneracy": 1, "lies": "9% above the host's phonon bands", "motion": "It's mostly a motion of other atoms, with under a tenth of its kinetic energy on N#1.", "shares_of_its_kinetic_energy": {"O#3": 0.45, "O#2": 0.37, "N#1": 0.04}, "moves_for_a_longest_of_1": {"N#1": "-0.23 -0.14 -0.19", "O#2": "-0.47 -0.30 0.72", "O#3": "0.80 0.48 -0.36"}, "changes_of_bonds_with_those_moves": {"N#1–O#2": 0.31, "N#1–O#3": 0.54, "N#1–In#4": 0.3}, "isotopes_in_r²SCAN": [{"change": "¹⁵N in place of ¹⁴N at N#1", "wavenumber_cm⁻¹": 757, "shift_cm⁻¹": -1.1}], "by_method_cm⁻¹": {"r²SCAN": 758, "HSE06": 787, "PBEsol": 745, "RPBE": 737}, "methods'_range_as_%_of_their_mean": 6.6}], "light_atoms_in_r²SCAN": [{"atom": "N#1", "neighbours_Å": {"O#2": 1.341, "O#3": 1.373, "In#4": 2.215}, "principal_axes": [{"axis": "0.56 0.38 0.73", "force_constant_eV/Å²": 50.9, "own_wavenumber_cm⁻¹": 994, "quartiles_cm⁻¹": [520, 1170, 1170]}, {"axis": "-0.64 -0.37 0.68", "force_constant_eV/Å²": 32.2, "own_wavenumber_cm⁻¹": 791, "quartiles_cm⁻¹": [230, 980, 980]}, {"axis": "-0.53 0.85 -0.04", "force_constant_eV/Å²": 2.27, "own_wavenumber_cm⁻¹": 210, "quartiles_cm⁻¹": [170, 190, 210]}]}], "bonds_by_method_Å": {"mean from N#1 to O#2 and O#3": {"r²SCAN": 1.357, "HSE06": 1.337, "PBEsol": 1.353, "RPBE": 1.365}}, "host_crystal": {"primitive_cell_Å": ["6.6346 0.0248 0.0275", "-1.6479 2.8543 0.0000", "1.6985 0.9806 8.6074"], "supercell_matrices": {"84 sites": [[1, 2, -1], [0, -2, -1], [-1, 2, 0]]}}, "run_times": ["r²SCAN relaxation, force constants and local modes, in VASP, in the small cell (85 atoms): 8,796 s on 16 vCPUs (AMD EPYC).", "HSE06 relaxation and displacements, in VASP, in the small cell (85 atoms): 12,968 s on 32 vCPUs (Intel Xeon).", "PBEsol relaxation and displacements, in VASP, in the small cell (85 atoms): 1,949 s on 16 vCPUs (AMD EPYC).", "RPBE relaxation and displacements, in VASP, in the small cell (85 atoms): 1,632 s on 16 vCPUs (AMD EPYC).", "r²SCAN single point at another spin, in VASP, in the small cell (85 atoms): 307 s on 16 vCPUs (AMD EPYC)."]}